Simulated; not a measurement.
{"property": "cleavage with guests", "host": "Cu", "host_structure": "fcc", "plane": "(1 1 1)", "guest": "Bi on Cu sites", "coverage": "4.52 per nm², which is 1 in 4 of the plane's own cells", "series": ["The cleavage of fcc Cu on (1 1 1), with guests on Cu sites, 1 in 4 cells", "The cleavage of fcc Cu on (1 1 1), with Bi on Cu sites"], "definition": "The guests lie in an ordered sheet at the cut. The work of separation is the energy to part the crystal at a cut, per unit area, and so is the sum of the two new faces' energies. The rigid one moves the two sides apart with no atom relaxed, and the traction is its slope with the opening. The relaxed work's change for each guest is the guest's energy on the new face less that in the crystal, which is the segregation energy in Rice and Wang's theory of embrittlement. A negative one weakens the crystal. The number of guests is fixed, as in a fast fracture, and every cell is neutral. The relaxed work takes them from their lowest form in the crystal to their lowest on a face, and the rigid one parts the crystal as it has relaxed around them. The rigid values are those of one cut. The cut one layer further along, or one that leaves the guests on the other half, can be weaker. Other defects of the same atoms in the crystal, such as an interstitial guest beside a vacancy, weren't searched, and may be lower. The z axis is the plane's normal, so a slab's upper face is (1 1 1).", "method": "r²SCAN in VASP 6.6.1 (a patched build), on 28 sites that are 14.4 Å thick, in a cell of 5.05 × 5.05 Å at 60°, with about 12.5 Å of vacuum once they're apart. The learned potential PET-MAD ranked the plane's cuts, of which r²SCAN's lowest was taken, and searched the clean faces for a reconstruction in this cell. It then relaxed the guest from the faces' outermost Cu sites, and from each sort of Cu site in the crystal, in 22 relaxations. r²SCAN relaxed the lowest forms, and every value and structure here is DFT's. In the crystal the plane's lattice and the cell's lean were held, and its height relaxed on the coarser mesh, so the traction at no opening isn't quite zero. The guest was given no moment of its own in its relaxations. Proposed forms in which a layer peels off, or a whole dense plane of a clean face slides onto other sites, were left out, since in a metastable crystal they begin another phase. The slab's middle, with 4 of its atoms, was held as in the crystal. The rest was relaxed on 36 k-points, and the energy is on 108 k-points, with Methfessel–Paxton smearing of 0.3 eV and, where its faces differ, a dipole correction. A relaxation had that only if the slab has a gap and its two vacuum levels differ by over 1 eV. The closed cell has the same points in the plane, and its cut was opened by lengthening its third vector, with fewer points along that as it opens, which can move the curve's tail by up to 3% of the work. All values are from plane waves to 600 eV and the PAW datasets Cu_GW and Bi_d_GW. Stresses were corrected for the basis's Pulay stress. The clean cells were run without spin. PBEsol, RPBE and r²SCAN+rVV10 repeated the key energies, and the traction at r²SCAN's peak, as single points on its structures, strained to their own lattices, but for r²SCAN+rVV10, which is on r²SCAN's. The other functionals had the starting moments of r²SCAN's magnetic states, and tried no others. Bader's charges are from critic2. Neighbours are listed out to 3.08 Å, or to 1.22 times the nearest one's distance if that is more, and gaps are those on the k-mesh. There is no spin–orbit coupling, zero-point motion or temperature.", "known_errors": "On the cases calculated so far, the main method missed its check against published measurements, most of them taken from abstracts or at second hand: against solutes' measured enthalpies of segregation to elements' surfaces, the sign was right in 63 of 69. The size was off by 85% (0.33 eV) at the median of 30, and typically 1.7 times the measured one, and the order was right in 87% of the pairs whose measurements differ by over 30%. In a few tests, a finer k-mesh, a thicker slab or single points in a second code, our DFT code, moved a guest's change in the relaxed work by about 0.01 eV, or under 1% of its cell's work. A harder search of 9 random cases moved none by over 0.01 eV. Those forms are included, but a face, or a guest on a site, may have a lower one too. The changes in the rigid work and the traction depend far more on the guest's form, and on how it lies to the cut: with N in AlN, two equally low forms give the first as 0.0 and −1.0 eV. ", "doubts": ["Some of these results are doubtful; see the notes after them."], "change_in_the_relaxed_work_eV_per_guest": {"r2SCAN": -3.01, "PBEsol": -3.08, "RPBE": -2.45, "r2SCAN+rVV10": -3.24}, "agreement_on_that_change": "The methods agree on the sign. They span 0.79 eV, or 27% of their mean size.", "change_in_the_relaxed_work_percent": {"r2SCAN": -69.5, "PBEsol": -68.3, "RPBE": -75.5, "r2SCAN+rVV10": -63.0}, "change_in_the_rigid_work_eV_per_guest": {"r2SCAN": -2.99, "PBEsol": -3.04, "RPBE": -2.41, "r2SCAN+rVV10": -3.2}, "change_in_the_peak_traction_percent": {"r2SCAN": -71.2, "PBEsol": -69.7, "RPBE": -73.6, "r2SCAN+rVV10": -67.6}, "agreement_on_the_traction's_change": "The methods agree on the sign. They span 6 percentage points, or 9% of their mean size.", "relaxed_work_of_separation_J_per_m2": {"with_guests": {"r2SCAN": 0.959, "PBEsol": 1.041, "RPBE": 0.545, "r2SCAN+rVV10": 1.378}, "clean": {"r2SCAN": 3.14, "PBEsol": 3.29, "RPBE": 2.22, "r2SCAN+rVV10": 3.72}}, "peak_traction_GPa": {"with_guests": {"r2SCAN": 6.41, "PBEsol": 7.18, "RPBE": 4.57, "r2SCAN+rVV10": 7.8}, "clean": {"r2SCAN": 22.2, "PBEsol": 23.7, "RPBE": 17.3, "r2SCAN+rVV10": 24.0}}, "cut": {"bonds_broken_in_the_cell": "12 Cu–Cu of 2.53 Å", "outermost_atoms": "4 Cu on both faces", "gap_between_its_atomic_planes_ang": 2.06}, "perfect_crystal_r2SCAN": {"space_group": "Fm-3m (225)", "conventional_cell_to_which_the_indices_refer": {"a_ang": 3.573}, "atoms": [{"element": "Cu", "neighbours_ang": "12 Cu at 2.527", "bader_charge_e": 0.0}]}, "guest_in_the_crystal_r2SCAN": {"distance_from_the_cut's_middle_ang": 0.58, "neighbours_ang": "3 Cu at 2.768, 6 Cu at 2.792", "bader_charge_e": 0.08, "expansion_along_the_normal_on_the_coarser_mesh_ang": 1.4, "starts_on_the_coarser_mesh": [{"start": "one of the search's", "energy_eV": 0.2, "distance_from_the_cut's_middle_ang": 1.16, "neighbours_ang": "6 Cu at 2.527, 6 Cu at 2.756"}, {"start": "one of the search's", "ended": "as the one given"}], "structure": {"cell_ang": [[5.053, 0.0, 0.0], [2.527, 4.376, 0.0], [-2.527, -1.459, 15.841]], "atoms_ang": ["Cu 1.284 0.710 1.702", "Cu 2.541 1.435 3.790", "Cu 3.811 2.169 5.831", "Cu 5.071 2.897 7.906", "Cu 6.338 3.628 9.952", "Cu 7.603 4.358 12.026", "Cu 2.536 2.905 1.751", "Cu 3.811 3.636 3.790", "Cu 5.076 4.356 5.849", "Cu 6.338 5.090 7.906", "Cu 7.605 5.814 9.969", "Cu 8.865 6.543 12.026", "Cu 10.125 7.276 14.059", "Cu 3.811 0.697 1.751", "Cu 5.082 1.435 3.790", "Cu 6.338 2.171 5.849", "Cu 7.604 2.897 7.906", "Cu 8.865 3.632 9.969", "Cu 10.126 4.358 12.026", "Cu 11.391 5.084 14.059", "Cu 5.086 2.905 1.751", "Cu 6.338 3.628 3.783", "Cu 7.600 4.356 5.849", "Cu 8.865 5.087 7.900", "Cu 10.125 5.814 9.969", "Cu 11.391 6.545 12.018", "Cu 12.657 7.276 14.059", "Bi 8.865 5.087 15.248"]}}, "guest_on_a_face_r2SCAN": {"face": "upper", "height_over_the_host's_outermost_atom_ang": 1.07, "neighbours_ang": "6 Cu at 2.743", "bader_charge_e": 0.09, "work_function_eV": {"upper_face": 4.11, "lower_face": 4.86}, "starts_on_the_coarser_mesh": [{"start": "one of the search's", "ended": "as the one given"}], "structure": {"cell_ang": [[5.053, 0.0, 0.0], [2.527, 4.376, 0.0], [0.0, 0.0, 24.9]], "atoms_ang": ["Cu 1.264 0.729 6.289", "Cu 2.527 1.458 8.333", "Cu 3.791 2.188 10.384", "Cu 5.054 2.917 12.439", "Cu 6.317 3.646 14.516", "Cu 7.595 4.384 16.560", "Cu 2.527 2.917 6.291", "Cu 3.791 3.647 8.333", "Cu 5.055 4.375 10.385", "Cu 6.317 5.105 12.439", "Cu 7.585 5.832 14.493", "Cu 8.844 6.547 16.560", "Cu 10.107 7.294 18.564", "Cu 3.791 0.728 6.291", "Cu 5.054 1.458 8.333", "Cu 6.317 2.189 10.385", "Cu 7.581 2.917 12.439", "Cu 8.844 3.652 14.493", "Cu 10.093 4.384 16.560", "Cu 11.371 5.105 18.564", "Cu 5.055 2.917 6.291", "Cu 6.317 3.646 8.333", "Cu 7.580 4.375 10.385", "Cu 8.844 5.105 12.439", "Cu 10.103 5.832 14.493", "Cu 11.371 6.564 16.518", "Cu 12.634 7.294 18.564", "Bi 8.844 5.105 19.631"]}}, "clean_slab_r2SCAN": {"work_function_eV": 4.85, "largest_move_from_the_crystal's_sites_ang": 0.03}, "rigid_opening_with_guests_r2SCAN": {"columns": ["opening_ang", "energy_J_per_m2", "traction_GPa"], "rows": ["0 | 0.0 | 0.35", "0.25 | 0.079 | 5.19", "0.45 | 0.195 | 6.29", "0.53 | 0.245 | 6.41", "0.65 | 0.321 | 6.24", "0.9 | 0.466 | 5.51", "1.4 | 0.686 | 3.38", "2.2 | 0.871 | 1.42", "apart | 0.986 | –"]}, "rigid_opening_clean_r2SCAN": {"columns": ["opening_ang", "energy_J_per_m2", "traction_GPa"], "rows": ["0 | 0.0 | -0.19", "0.25 | 0.274 | 18.7", "0.45 | 0.694 | 22.2", "0.65 | 1.133 | 21.2", "0.9 | 1.622 | 17.8", "1.4 | 2.318 | 10.5", "2.2 | 2.866 | 4.09", "apart | 3.148 | –"]}, "notes_on_the_results": {"doubts": ["The guests by themselves part the crystal by 1.4 Å, so the work is only what is left of it. A work under about 0.02 J/m², or a traction under about 0.5 GPa, is within its error of zero."]}, "run_times": ["r²SCAN relaxation of the crystal, in VASP (1 atoms): 227 s on 16 vCPUs (AMD EPYC).", "a search of cuts and their faces on the learned potential PET-MAD (7 atoms): 66 s on 16 vCPUs (Intel Xeon).", "r²SCAN relaxation of a slab, in VASP (7 atoms): 104 s on 16 vCPUs (AMD EPYC).", "r²SCAN relaxation of a slab, from a shake, in VASP (7 atoms): 236 s on 16 vCPUs (AMD EPYC).", "a search of faces in a wider cell on the learned potential PET-MAD (28 atoms): 185 s on 16 vCPUs (AMD EPYC).", "r²SCAN relaxation of a slab, in VASP, 2 runs (28 atoms): 208 to 385 s each on 32 vCPUs (AMD EPYC, Intel Xeon).", "r²SCAN relaxation of a slab, from a shake, in VASP (28 atoms): 1,334 s on 32 vCPUs (AMD EPYC).", "a search of a guest's sites on the learned potential PET-MAD (28 atoms): 171 s on 16 vCPUs (AMD EPYC).", "r²SCAN single point of the closed cell, in VASP, 3 runs (28 atoms): 262 to 1,011 s each on 32 vCPUs (AMD EPYC, Intel Xeon).", "r²SCAN single point of a slab, in VASP, 4 runs (28 atoms): 342 to 851 s each on 32 vCPUs (AMD EPYC).", "r²SCAN single point of a partly opened cut, in VASP, 13 runs (28 atoms): 322 to 714 s each on 32 vCPUs (AMD EPYC, Intel Xeon).", "PBEsol relaxation of the crystal, in VASP (1 atoms): 38 s on 16 vCPUs (AMD EPYC).", "PBEsol single point of the closed cell, in VASP, 2 runs (28 atoms): 480 to 680 s each on 32 vCPUs (AMD EPYC).", "PBEsol single point of a slab, in VASP, 4 runs (28 atoms): 281 to 348 s each on 32 vCPUs (AMD EPYC).", "PBEsol single point of a partly opened cut, in VASP, 2 runs (28 atoms): 206 to 344 s each on 32 vCPUs (AMD EPYC).", "RPBE relaxation of the crystal, in VASP (1 atoms): 43 s on 16 vCPUs (AMD EPYC).", "RPBE single point of the closed cell, in VASP, 2 runs (28 atoms): 441 to 642 s each on 32 vCPUs (AMD EPYC).", "RPBE single point of a slab, in VASP, 4 runs (28 atoms): 289 to 452 s each on 32 vCPUs (AMD EPYC).", "RPBE single point of a partly opened cut, in VASP, 2 runs (28 atoms): 268 to 374 s each on 32 vCPUs (AMD EPYC, Intel Xeon).", "r²SCAN+rVV10 single point of the closed cell, in VASP, 2 runs (28 atoms): 897 to 982 s each on 32 vCPUs (AMD EPYC).", "r²SCAN+rVV10 single point of a slab, in VASP, 4 runs (28 atoms): 476 to 1,129 s each on 32 vCPUs (AMD EPYC, Intel Xeon).", "r²SCAN+rVV10 single point of a partly opened cut, in VASP, 2 runs (28 atoms): 475 to 1,080 s each on 32 vCPUs (AMD EPYC).", "r²SCAN relaxation of the crystal with its guest, in VASP, 2 runs (28 atoms): 747 to 1,038 s each on 32 vCPUs (AMD EPYC, Intel Xeon)."]}